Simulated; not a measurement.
{"series": "Selective deposition: HfCl₄ [hafnium tetrachloride] on a layer of each inhibitor on bare Ir(111)", "what_changes": "the inhibitor", "about": "These values are gathered from the members' own records, and the series may have further members that aren't given here. A pair of members is compared in the methods that have both. The methods disagree on it if two put it in opposite orders, each by more than any stated margin, and it's otherwise too close to tell if one is within that margin. Signs are counted likewise. A percentage is null where the mean size is within the margin. Agreement between methods doesn't show that they're right.", "quantities": [{"quantity": "the whole precursor's adsorption energy on the full layer, in eV", "methods_and_checks": ["Plane-wave PAW DFT on slabs in the DFT code. Learned potentials proposed the structures, r²SCAN+rVV10 converged them, and any other method is a single point on those. Energies have no zero-point terms. Each member has the fastest of its searched reactions, by transition-state theory at 250 °C and 10 Pa, so the sort can change along the series. A product can fall back until its by-product leaves, or until a further step uses it up, which is assumed to take a second. An H atom that splits off an arriving molecule on a metal is assumed not to return. The layer is one packing in a small periodic cell, on an ideal slab, and a missing molecule repeats in every cell. A real layer has a range of gaps, and boundaries and dirt, and can spread aside to make room. A co-reactant can also change it, as by hydrolysing a silane's remaining ligands. So these numbers don't say whether a real film grows. No barrier in a layer has been checked against a measurement. Forty cases on layers were searched again, from another seed and with twice the effort. In r²SCAN+rVV10, 76 bound states moved by 0.06 eV on average (5% of the binding), and three were lower by 0.2 to 0.9 eV. 126 reactions' tops moved by 0.15 eV (13% of their mean distance from the gas's level): 12 were lower by 0.2 to 1.3 eV, and 14 higher by 0.2 to 1.0. So the fastest rate at 250 °C moved over a hundredfold on 17 of 75 faces. Both searches share their potentials and their rules for sites, and can miss the same path. These are calculated steps on ideal slabs, and no forecast of whether or where a film grows, even where the methods agree. A rule that we built on such steps called 22 of 50 published cases of selective deposition rightly (44%), where always saying “no selectivity” gets 25."], "members": [{"member": "SiMe₃(NMe₂) [(dimethylamino)trimethylsilane]", "r²SCAN+rVV10": -1.14, "rev-vdW-DF2": -0.73, "optB88-vdW": -0.77}, {"member": "aniline", "r²SCAN+rVV10": -2.98, "rev-vdW-DF2": -2.45, "optB88-vdW": -2.51}]}, {"quantity": "the energy of the fastest reaction's top on the full layer, from the reactants, in eV", "methods_and_checks": ["Plane-wave PAW DFT on slabs in the DFT code. Learned potentials proposed the structures, r²SCAN+rVV10 converged them, and any other method is a single point on those. Energies have no zero-point terms. Each member has the fastest of its searched reactions, by transition-state theory at 250 °C and 10 Pa, so the sort can change along the series. A product can fall back until its by-product leaves, or until a further step uses it up, which is assumed to take a second. An H atom that splits off an arriving molecule on a metal is assumed not to return. The layer is one packing in a small periodic cell, on an ideal slab, and a missing molecule repeats in every cell. A real layer has a range of gaps, and boundaries and dirt, and can spread aside to make room. A co-reactant can also change it, as by hydrolysing a silane's remaining ligands. So these numbers don't say whether a real film grows. No barrier in a layer has been checked against a measurement. Forty cases on layers were searched again, from another seed and with twice the effort. In r²SCAN+rVV10, 76 bound states moved by 0.06 eV on average (5% of the binding), and three were lower by 0.2 to 0.9 eV. 126 reactions' tops moved by 0.15 eV (13% of their mean distance from the gas's level): 12 were lower by 0.2 to 1.3 eV, and 14 higher by 0.2 to 1.0. So the fastest rate at 250 °C moved over a hundredfold on 17 of 75 faces. Both searches share their potentials and their rules for sites, and can miss the same path. These are calculated steps on ideal slabs, and no forecast of whether or where a film grows, even where the methods agree. A rule that we built on such steps called 22 of 50 published cases of selective deposition rightly (44%), where always saying “no selectivity” gets 25."], "members": [{"member": "SiMe₃(NMe₂) [(dimethylamino)trimethylsilane]", "note": "[C₅H₁₄NSi]* + HfCl₄ → Cl* + [C₅H₁₄NSi]HfCl₃*, where the inhibitor's group is in square brackets.", "rev-vdW-DF2": -0.32, "optB88-vdW": -0.41}, {"member": "aniline", "note": "HfCl₄ → HfCl₃* + Cl*.", "r²SCAN+rVV10": -2.44, "rev-vdW-DF2": -2.02, "optB88-vdW": -2.17}]}, {"quantity": "the whole precursor's adsorption energy on the layer with one molecule missing, in eV", "methods_and_checks": ["Plane-wave PAW DFT on slabs in the DFT code. Learned potentials proposed the structures, r²SCAN+rVV10 converged them, and any other method is a single point on those. Energies have no zero-point terms. Each member has the fastest of its searched reactions, by transition-state theory at 250 °C and 10 Pa, so the sort can change along the series. A product can fall back until its by-product leaves, or until a further step uses it up, which is assumed to take a second. An H atom that splits off an arriving molecule on a metal is assumed not to return. The layer is one packing in a small periodic cell, on an ideal slab, and a missing molecule repeats in every cell. A real layer has a range of gaps, and boundaries and dirt, and can spread aside to make room. A co-reactant can also change it, as by hydrolysing a silane's remaining ligands. So these numbers don't say whether a real film grows. No barrier in a layer has been checked against a measurement. Forty cases on layers were searched again, from another seed and with twice the effort. In r²SCAN+rVV10, 76 bound states moved by 0.06 eV on average (5% of the binding), and three were lower by 0.2 to 0.9 eV. 126 reactions' tops moved by 0.15 eV (13% of their mean distance from the gas's level): 12 were lower by 0.2 to 1.3 eV, and 14 higher by 0.2 to 1.0. So the fastest rate at 250 °C moved over a hundredfold on 17 of 75 faces. Both searches share their potentials and their rules for sites, and can miss the same path. These are calculated steps on ideal slabs, and no forecast of whether or where a film grows, even where the methods agree. A rule that we built on such steps called 22 of 50 published cases of selective deposition rightly (44%), where always saying “no selectivity” gets 25."], "members": [{"member": "SiMe₃(NMe₂) [(dimethylamino)trimethylsilane]", "r²SCAN+rVV10": -2.57, "rev-vdW-DF2": -2.1, "optB88-vdW": -2.2}, {"member": "aniline", "note": "The full layer's own pose binds less well without the missing molecule.", "r²SCAN+rVV10": -2.47, "rev-vdW-DF2": -1.98, "optB88-vdW": -2.03}]}, {"quantity": "the energy of the fastest reaction's top on the layer with one molecule missing, from the reactants, in eV", "methods_and_checks": ["Plane-wave PAW DFT on slabs in the DFT code. Learned potentials proposed the structures, r²SCAN+rVV10 converged them, and any other method is a single point on those. Energies have no zero-point terms. Each member has the fastest of its searched reactions, by transition-state theory at 250 °C and 10 Pa, so the sort can change along the series. A product can fall back until its by-product leaves, or until a further step uses it up, which is assumed to take a second. An H atom that splits off an arriving molecule on a metal is assumed not to return. The layer is one packing in a small periodic cell, on an ideal slab, and a missing molecule repeats in every cell. A real layer has a range of gaps, and boundaries and dirt, and can spread aside to make room. A co-reactant can also change it, as by hydrolysing a silane's remaining ligands. So these numbers don't say whether a real film grows. No barrier in a layer has been checked against a measurement. Forty cases on layers were searched again, from another seed and with twice the effort. In r²SCAN+rVV10, 76 bound states moved by 0.06 eV on average (5% of the binding), and three were lower by 0.2 to 0.9 eV. 126 reactions' tops moved by 0.15 eV (13% of their mean distance from the gas's level): 12 were lower by 0.2 to 1.3 eV, and 14 higher by 0.2 to 1.0. So the fastest rate at 250 °C moved over a hundredfold on 17 of 75 faces. Both searches share their potentials and their rules for sites, and can miss the same path. These are calculated steps on ideal slabs, and no forecast of whether or where a film grows, even where the methods agree. A rule that we built on such steps called 22 of 50 published cases of selective deposition rightly (44%), where always saying “no selectivity” gets 25."], "members": [{"member": "SiMe₃(NMe₂) [(dimethylamino)trimethylsilane]", "note": "HfCl₄ → HfCl₃* + Cl*.", "r²SCAN+rVV10": -2.08, "rev-vdW-DF2": -1.7, "optB88-vdW": -1.85}, {"member": "aniline", "note": "HfCl₄ → HfCl₃* + Cl*.", "r²SCAN+rVV10": -1.97, "rev-vdW-DF2": -1.49, "optB88-vdW": -1.52}]}]}